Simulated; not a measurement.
{"property": "local vibrational modes of a defect", "host": "bixbyite Y₂O₃", "formula": "Y2O3", "defect": "Al on a site of Y paired with N on a site of O", "symbol": "Al_Y–N_O", "charge": "+4", "space_group_of_the_host": "Ia-3", "series": ["Local modes of N on a site of O paired with another defect, in bixbyite Y₂O₃", "Local modes of Al_Y–N_O in bixbyite Y₂O₃, by charge", "Local modes of Al_Y–N_O(+4) across hosts"], "method": "Every value is calculated by DFT, and not measured, in the plane-wave PAW program VASP 6.6.1, and is in the meta-GGA r²SCAN unless it's under another method's name. The cell has 80 sites, on the lattice of r²SCAN in our DFT code, with one mean-value k-point, a cutoff of 500 eV and the PAW files Al, N_GW_new, O_GW_new and Y_sv. Its charge has a uniform background, and its forces no correction for that. Each run began with a rough one in PBEsol, from neutral atoms, whose mismatch in charge can set off a BRMIX warning there. The form and spin that it starts from were the lowest at this charge in HSE06, in a search of many sites, shapes and spins in our DFT code, on an earlier build, in which this charge is stable for some Fermi levels. That leaves out states whose carrier spreads into the host's bands. Such a search misses a lower form in about 4% of cases. r²SCAN relaxed that start, and moved each light atom (N#2 and Al#1) by ±0.02 Å along three axes. The other force constants began as the perfect supercell's in r²SCAN, with guessed springs for new bonds. Those that a local mode needs were then calculated, by further moves along it, until at least 95% of it lay along calculated moves. That analysis is by our own code. To compare methods, the screened hybrid HSE06 and the GGAs PBEsol and RPBE were each set to relax the defect in that cell, and to move it there along the highest of those modes, up to three (only the highest of a degenerate set), allowing for a small change in their shape. All keep that one lattice. Each method's own would change its values. There is no dispersion term, spin–orbit coupling, temperature or zero-point expansion of the lattice.", "lab_check": "For modes of heavier atoms, r²SCAN passed a check against 45 measured lines in semiconductors, with none in an oxide. It found no mode for one. Its harmonic values of the rest were 2.0% off on average and 9% at worst, and its changes between defects in one host were 8% off, with the right sign in 269 of the 270 that were over 3%. HSE06 was about 2% off, and PBEsol and RPBE 3 to 4% too low. Over both H and heavier atoms, 45 isotope shifts were 4.6% off. Most of the measured lines were read in abstracts, reviews and tables, and no mode in a gap of the host's bands was among them.", "known_error": "In 95 defects in oxides, nitrides and other crystals with wide gaps, a cell of about twice this size changed local modes by 0.5% on average and 2.6% at most, but for one that relaxed otherwise. A 2×2×2 k-mesh changed those of about 120 defects by 0.2% on average and 3% at most. Harder PAW files at 950 eV changed 115 defects' modes by 0.5% on average and 7% at most. Moving every atom changed three defects' by at most 0.2%. A mode near a band's edge can count as local in one cell and not in another, and one can be missed if it's weakly localised, above all in a gap, or if it lies mostly on a displaced neighbour. Under 1,000 cm⁻¹ HSE06's values, which come from its forces, are now and then rough. ", "definitions": "A local mode here lies outside the perfect crystal's phonon bands (over 1% above their top, or in a gap and 2.5% clear of them), and has at least 30% of its kinetic energy on the light atoms and their neighbours. The defect's other atoms may have modes of their own, which are given apart, and only where they were calculated and lie over 2% above the bands. The point group is that of the atoms within about 3 Å of the defect, to 0.05 Å. Modes that it makes degenerate are given as one, at their mean, since the cell's shape and its k-points can split them, and can lower the point group too. Wavenumbers are harmonic unless they're called anharmonic, and are for each element's commonest isotope. Whether a mode shows in infrared absorption or Raman scattering isn't calculated. A light atom's force constants and own wavenumbers are with every other atom held, along its three principal axes, and aren't lines of a spectrum. Its quartiles are those of the wavenumbers among which its kinetic energy along that axis is shared once all atoms move. Inside the host's bands these are rough, since they rest mostly on the perfect crystal's force constants, and are no sharp lines. A small v is a vacancy.", "structure_in_r²SCAN": {"shape": "One Al lies 0.86 Å from a 6-fold site of Y, with 3 O at 1.73 to 1.77 Å, 1 N at 1.92 Å and 1 Y at 2.97 Å. One N lies between the sites, with 2 O at 1.33 to 1.38 Å, 1 Al at 1.92 Å and 2 Y at 2.88 to 2.98 Å. A 4-fold site of O is empty, 2.84 Å from the Al and 2.12 Å from the N. Those two atoms are 1.92 Å apart.", "point_group": "C1", "atoms_Å": {"Al#1": "0.000 0.000 0.000", "N#2": "-0.285 -0.262 1.880", "O#3": "-0.658 0.838 2.526", "O#4": "-1.070 -1.354 2.168", "O#5": "1.549 0.708 -0.295", "O#6": "-0.683 -1.433 -0.724", "O#7": "-1.147 1.278 -0.415", "Y#8": "-2.520 -0.147 3.691", "Y#9": "0.365 2.246 -1.910", "Y#10": "0.314 -2.563 3.672"}, "largest_force_left_eV/Å": 0.006}, "electrons_in_r²SCAN": {"net_spin_μB": 1, "moments_in_the_atoms'_spheres_μB": {"N#2": 0.42, "O#3": 0.2, "O#4": 0.13}, "least_gap_within_one_spin_at_the_k_point_eV": 1.96, "energies_of_other_net_spins_above_it_unrelaxed_eV": {"3 μB": 4.18}}, "top_of_the_host's_phonon_bands_in_r²SCAN": "619 cm⁻¹, from the force constants of a perfect cell of 160 sites. Those lack the long-range field of the longest longitudinal optical waves, which may lie higher, or in a gap. Without that field a gap among the optical bands can also close, and a mode in it then isn't listed.", "local_modes": [{"r²SCAN_wavenumber_cm⁻¹": 1189, "degeneracy": 1, "lies": "92% above the host's phonon bands", "shares_of_its_kinetic_energy": {"N#2": 0.62, "O#3": 0.28, "O#4": 0.09}, "moves_for_a_longest_of_1": {"Al#1": "-0.01 -0.03 0.09", "N#2": "0.60 -0.26 -0.75", "O#3": "-0.25 0.45 0.37", "O#4": "-0.25 -0.20 0.16"}, "changes_of_bonds_with_those_moves": {"N#2–O#3": 1.37, "N#2–O#4": 0.62, "Al#1–N#2": -0.89, "N#2–Y#8": 0.96, "N#2–Y#10": 0.13}, "direction_of_N#2's_move": "16° from a ⟨110⟩ direction", "isotopes_in_r²SCAN": [{"change": "¹⁵N in place of ¹⁴N at N#2", "wavenumber_cm⁻¹": 1165, "shift_cm⁻¹": -24.5}, {"change": "¹⁸O in place of ¹⁶O at O#3", "wavenumber_cm⁻¹": 1171, "shift_cm⁻¹": -18.3}], "by_method_cm⁻¹": {"r²SCAN": 1189, "HSE06": 1267, "PBEsol": 1169, "RPBE": 1138}, "methods'_range_as_%_of_their_mean": 10.9}, {"r²SCAN_wavenumber_cm⁻¹": 946, "degeneracy": 1, "lies": "53% above the host's phonon bands", "motion": "N#2 moves to and fro between O#3 and O#4, lengthening one distance as it shortens the other: an asymmetric stretch.", "shares_of_its_kinetic_energy": {"N#2": 0.61, "O#4": 0.22, "O#3": 0.14}, "moves_for_a_longest_of_1": {"Al#1": "0.03 0.06 0.07", "N#2": "0.37 0.92 -0.11", "O#3": "0.02 -0.41 -0.18", "O#4": "-0.36 -0.39 0.18", "O#6": "-0.03 -0.06 -0.01"}, "changes_of_bonds_with_those_moves": {"N#2–O#3": -1.04, "N#2–O#4": 1.52, "Al#1–N#2": -0.35, "N#2–Y#8": 0.32, "N#2–Y#10": 0.72, "Al#1–O#6": 0.16}, "direction_of_N#2's_move": "22° from a ⟨100⟩ direction", "isotopes_in_r²SCAN": [{"change": "¹⁵N in place of ¹⁴N at N#2", "wavenumber_cm⁻¹": 927, "shift_cm⁻¹": -19.3}], "by_method_cm⁻¹": {"r²SCAN": 946, "HSE06": 1054, "PBEsol": 955, "RPBE": 906}, "methods'_range_as_%_of_their_mean": 15.3}, {"r²SCAN_wavenumber_cm⁻¹": 837, "degeneracy": 1, "lies": "35% above the host's phonon bands", "shares_of_its_kinetic_energy": {"Al#1": 0.43, "O#5": 0.4, "O#6": 0.14}, "moves_for_a_longest_of_1": {"Al#1": "-0.64 -0.49 -0.01", "N#2": "0.03 0.11 -0.03", "O#3": "0.00 -0.09 -0.04", "O#5": "0.91 0.36 -0.20", "O#6": "0.21 0.51 0.23"}, "changes_of_bonds_with_those_moves": {"N#2–O#3": -0.16, "N#2–O#4": 0.13, "Al#1–N#2": -0.2, "Al#1–O#5": 1.77, "Al#1–O#6": -1.25, "Al#1–Y#9": 0.45}, "direction_of_Al#1's_move": "7° from a ⟨110⟩ direction", "isotopes_in_r²SCAN": [{"change": "¹⁸O in place of ¹⁶O at O#5", "wavenumber_cm⁻¹": 820, "shift_cm⁻¹": -16.4}], "by_method_cm⁻¹": {"r²SCAN": 837, "HSE06": 831, "PBEsol": 800, "RPBE": 814}, "methods'_range_as_%_of_their_mean": 4.5}, {"r²SCAN_wavenumber_cm⁻¹": 737, "degeneracy": 1, "lies": "19% above the host's phonon bands", "motion": "It mainly stretches O#6–Al#1.", "shares_of_its_kinetic_energy": {"O#6": 0.49, "O#5": 0.23, "Al#1": 0.21}, "moves_for_a_longest_of_1": {"Al#1": "-0.22 0.39 0.24", "N#2": "-0.04 -0.08 0.01", "O#4": "0.04 0.07 -0.01", "O#5": "0.64 0.18 -0.17", "O#6": "-0.26 -0.88 -0.41", "O#7": "0.11 -0.12 0.02"}, "changes_of_bonds_with_those_moves": {"N#2–O#4": -0.17, "Al#1–N#2": -0.19, "Al#1–O#5": 0.76, "Al#1–O#6": 1.32, "Al#1–O#7": -0.53, "Al#1–Y#9": -0.13}, "direction_of_Al#1's_move": "15° from a ⟨111⟩ direction", "isotopes_in_r²SCAN": [{"change": "¹⁸O in place of ¹⁶O at O#6", "wavenumber_cm⁻¹": 710, "shift_cm⁻¹": -27.0}]}, {"r²SCAN_wavenumber_cm⁻¹": 719, "degeneracy": 1, "lies": "16% above the host's phonon bands", "motion": "It mainly stretches O#7–Al#1.", "shares_of_its_kinetic_energy": {"O#7": 0.63, "Al#1": 0.24, "O#6": 0.04, "O#5": 0.03}, "moves_for_a_longest_of_1": {"Al#1": "0.30 -0.31 0.20", "O#3": "-0.03 -0.10 -0.01", "O#4": "0.01 0.11 0.02", "O#5": "0.20 0.07 -0.06", "O#6": "-0.09 -0.23 -0.11", "O#7": "-0.67 0.73 -0.13"}, "changes_of_bonds_with_those_moves": {"Al#1–N#2": -0.2, "Al#1–O#5": 0.11, "Al#1–O#6": 0.21, "Al#1–O#7": 1.46, "Al#1–Y#9": 0.33}, "direction_of_Al#1's_move": "11° from a ⟨111⟩ direction", "isotopes_in_r²SCAN": [{"change": "¹⁸O in place of ¹⁶O at O#7", "no_value": "It then mixes with other modes, or no longer counts as local."}]}, {"r²SCAN_wavenumber_cm⁻¹": 691, "degeneracy": 1, "lies": "12% above the host's phonon bands", "shares_of_its_kinetic_energy": {"O#4": 0.45, "O#3": 0.35, "N#2": 0.11, "Al#1": 0.02}, "moves_for_a_longest_of_1": {"Al#1": "0.03 -0.02 -0.17", "N#2": "-0.18 0.11 0.49", "O#3": "0.32 0.82 0.03", "O#4": "-0.08 -0.97 -0.23", "O#5": "0.14 0.04 -0.02", "O#6": "-0.02 -0.08 0.02", "O#7": "-0.12 0.13 0.00"}, "changes_of_bonds_with_those_moves": {"N#2–O#3": 0.22, "N#2–O#4": 0.65, "Al#1–N#2": 0.67, "N#2–Y#8": -0.45, "N#2–Y#10": -0.18, "Al#1–O#7": 0.17, "Al#1–Y#9": -0.11}, "isotopes_in_r²SCAN": [{"change": "¹⁵N in place of ¹⁴N at N#2", "wavenumber_cm⁻¹": 688, "shift_cm⁻¹": -2.8}]}], "light_atoms_in_r²SCAN": [{"atom": "N#2", "neighbours_Å": {"O#3": 1.329, "O#4": 1.375, "Al#1": 1.919, "Y#8": 2.878, "Y#10": 2.977}, "principal_axes": [{"axis": "-0.61 0.17 0.78", "force_constant_eV/Å²": 49.0, "own_wavenumber_cm⁻¹": 975, "quartiles_cm⁻¹": [510, 1190, 1190]}, {"axis": "0.27 0.96 0.01", "force_constant_eV/Å²": 29.1, "own_wavenumber_cm⁻¹": 752, "quartiles_cm⁻¹": [180, 950, 950]}, {"axis": "0.75 -0.21 0.63", "force_constant_eV/Å²": 6.23, "own_wavenumber_cm⁻¹": 348, "quartiles_cm⁻¹": [230, 280, 420]}]}, {"atom": "Al#1", "neighbours_Å": {"O#5": 1.728, "O#6": 1.745, "O#7": 1.767, "N#2": 1.919, "Y#9": 2.971}, "principal_axes": [{"axis": "-0.76 -0.65 0.00", "force_constant_eV/Å²": 37.2, "own_wavenumber_cm⁻¹": 612, "quartiles_cm⁻¹": [280, 460, 840]}, {"axis": "-0.60 0.70 -0.40", "force_constant_eV/Å²": 25.8, "own_wavenumber_cm⁻¹": 510, "quartiles_cm⁻¹": [270, 440, 720]}, {"axis": "-0.26 0.30 0.92", "force_constant_eV/Å²": 22.6, "own_wavenumber_cm⁻¹": 477, "quartiles_cm⁻¹": [260, 470, 550]}]}], "bonds_by_method_Å": {"mean from N#2 to O#3 and O#4": {"r²SCAN": 1.352, "HSE06": 1.334, "PBEsol": 1.351, "RPBE": 1.366}, "mean from Al#1 to O#5, O#6 and O#7": {"r²SCAN": 1.747, "HSE06": 1.747, "PBEsol": 1.761, "RPBE": 1.759}}, "host_crystal": {"primitive_cell_Å": ["5.3045 5.3045 5.3045", "5.3045 -5.3045 -5.3045", "-5.3045 5.3045 -5.3045"], "supercell_matrices": {"80 sites": [[1, 0, 1], [0, 1, 1], [-1, -1, 0]]}}, "run_times": ["r²SCAN relaxation, force constants and local modes, in VASP, in the small cell (80 atoms): 5,236 s on 32 vCPUs (AMD EPYC).", "HSE06 relaxation and displacements, in VASP, in the small cell (80 atoms): 13,572 s on 32 vCPUs (AMD EPYC).", "PBEsol relaxation and displacements, in VASP, in the small cell (80 atoms): 1,585 s on 16 vCPUs (Intel Xeon).", "RPBE relaxation and displacements, in VASP, in the small cell (80 atoms): 2,529 s on 16 vCPUs (AMD EPYC).", "r²SCAN single point at another spin, in VASP, in the small cell (80 atoms): 339 s on 16 vCPUs (AMD EPYC)."]}